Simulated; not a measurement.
{"formula": "Bi2MgF12", "space_group": "P-1", "property": "Bader charges", "method": {"name": "r²SCAN+rVV10, with Bader's analysis of the density", "program": "our DFT code", "known_error": "In our tests on over 100 crystals, our DFT code's and VASP's mean charges of an element differed by 0.01 e in the median, and by about 0.3 e at most, in perchlorates, where our DFT code's match a calculation with all the electrons."}, "notes": ["Sites are numbered by element in the order of the structure's list, and are given only where an element's atoms differ by 0.05 e or more.", "A Bader charge is not an oxidation state: in a salt it's usually smaller, and in an alloy it also counts how the atoms share the space.", "Our own script averages the atoms' charges, and gives any maximum of the density on a bond between two like atoms of a non-metal or metalloid to those atoms.", "The values leave out spin–orbit coupling.", "The remaining notes are on the crystal's structure and ground state.", "The gap of a halide in r²SCAN+rVV10 is typically 25 to 35% too narrow, by our tests."], "caution": "The crystal's structure or ground state is in some doubt; see the notes after the results.", "structure": {"cell": {"a": 4.993, "b": 5.431, "c": 8.578, "alpha": 74.06, "beta": 89.55, "gamma": 63.44}, "sites": [["Bi", "2i", 0.2657, 0.5171, 0.7271], ["Mg", "1a", 0, 0, 0], ["F", "2i", -0.0012, 0.7433, 0.8737], ["F", "2i", 0.0507, 0.2481, 0.4617], ["F", "2i", 0.0633, 0.2571, 0.8044], ["F", "2i", 0.4433, 0.7539, 0.0599], ["F", "2i", 0.4455, 0.7507, 0.3805], ["F", "2i", 0.4688, 0.759, 0.7126]], "relaxed_in": "r²SCAN+rVV10", "starting_structure": "a guess, made by putting other elements into another crystal's structure, and relaxing or resizing it with learned potentials"}, "values": {"mean_charges_e": {"Bi": 3.03, "Mg": 1.81, "F": -0.65}, "charges_of_unlike_sites_e": {"F1": -0.72, "F2": -0.58, "F3": -0.71, "F4": -0.72, "F5": -0.6, "F6": -0.59}, "mean_basin_volumes_Å3": {"Bi": 11.6, "Mg": 4.5, "F": 14.2}}, "ground_state": {"method": "r²SCAN+rVV10", "program": "our DFT code", "energy_above_hull_meV_per_atom": 0, "magnetic_order": "none"}, "notes_on_the_results": {"notes": ["The remaining notes are on the crystal's structure and ground state.", "Learned potentials relaxed some other structures of this formula and put them higher, and DFT didn't calculate them, so one may still be lower."]}, "run_times": {"this_property": ["Our DFT code, r²SCAN+rVV10 single point with Bader charges (15 atoms, 224 k-points): 13 s on 16 vCPUs (AMD EPYC)."]}}